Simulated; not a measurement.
{"property": "local vibrational modes of a defect", "host": "4H-SiC", "formula": "SiC", "defect": "As on a site of Si paired with Mg on a site of Si", "symbol": "As_Si–Mg_Si", "charge": "+1", "space_group_of_the_host": "P6_3mc", "series": ["Local modes of Mg on a site of Si paired with another defect, in 4H-SiC", "Local modes of As_Si–Mg_Si in 4H-SiC, by charge", "Local modes of As_Si–Mg_Si(+1) across hosts"], "method": "Every value is calculated by DFT, and not measured, in the plane-wave PAW program VASP 6.6.1, and is in the meta-GGA r²SCAN unless it's under another method's name. The cell has 96 sites, on the lattice of r²SCAN in our DFT code, with one mean-value k-point, a cutoff of 500 eV and the PAW files As_GW, C_GW_new, Mg and Si. Its charge has a uniform background, and its forces no correction for that. Each run began with a rough one in PBEsol, from neutral atoms, whose mismatch in charge can set off a BRMIX warning there. The form and spin that it starts from were the lowest at this charge in HSE06, in a search of many sites, shapes and spins in our DFT code, on an earlier build, in which this charge is stable for some Fermi levels. That leaves out states whose carrier spreads into the host's bands. Such a search misses a lower form in about 4% of cases. r²SCAN relaxed that start, and moved the light atom (Mg#1) by ±0.02 Å along three axes. The other force constants began as the perfect supercell's in r²SCAN, with guessed springs for new bonds. Those that a local mode needs were then calculated, by further moves along it, until at least 95% of it lay along calculated moves. That analysis is by our own code. To compare methods, the screened hybrid HSE06 and the GGAs PBEsol and RPBE were each set to relax the defect in that cell, and to move it there along the highest of those modes, up to three (only the highest of a degenerate set), allowing for a small change in their shape. As a check, r²SCAN did the same in a larger cell, of 160 sites. All keep that one lattice. Each method's own would change its values. There is no dispersion term, spin–orbit coupling, temperature or zero-point expansion of the lattice.", "lab_check": "For modes of heavier atoms, r²SCAN passed a check against 45 measured lines in semiconductors, with none in an oxide. It found no mode for one. Its harmonic values of the rest were 2.0% off on average and 9% at worst, and its changes between defects in one host were 8% off, with the right sign in 269 of the 270 that were over 3%. HSE06 was about 2% off, and PBEsol and RPBE 3 to 4% too low. Over both H and heavier atoms, 45 isotope shifts were 4.6% off. Most of the measured lines were read in abstracts, reviews and tables, and no mode in a gap of the host's bands was among them.", "known_error": "In 95 defects in oxides, nitrides and other crystals with wide gaps, a cell of about twice this size changed local modes by 0.5% on average and 2.6% at most, but for one that relaxed otherwise. A 2×2×2 k-mesh changed those of about 120 defects by 0.2% on average and 3% at most. Harder PAW files at 950 eV changed 115 defects' modes by 0.5% on average and 7% at most. Moving every atom changed three defects' by at most 0.2%. A mode near a band's edge can count as local in one cell and not in another, and one can be missed if it's weakly localised, above all in a gap, or if it lies mostly on a displaced neighbour. Under 1,000 cm⁻¹ HSE06's values, which come from its forces, are now and then rough. ", "definitions": "A local mode here lies outside the perfect crystal's phonon bands (over 1% above their top, or in a gap and 2.5% clear of them), and has at least 30% of its kinetic energy on the light atoms and their neighbours. The defect's other atoms may have modes of their own, which are given apart, and only where they were calculated and lie over 2% above the bands. The point group is that of the atoms within about 3 Å of the defect, to 0.05 Å. Modes that it makes degenerate are given as one, at their mean, since the cell's shape and its k-points can split them, and can lower the point group too. Wavenumbers are harmonic unless they're called anharmonic, and are for each element's commonest isotope. Whether a mode shows in infrared absorption or Raman scattering isn't calculated. A light atom's force constants and own wavenumbers are with every other atom held, along its three principal axes, and aren't lines of a spectrum. Its quartiles are those of the wavenumbers among which its kinetic energy along that axis is shared once all atoms move. Inside the host's bands these are rough, since they rest mostly on the perfect crystal's force constants, and are no sharp lines. A small v is a vacancy.", "notes": ["In the run with a net spin of 0 μB the energy stopped changing before the density was self-consistent, so that energy is rough.", "r²SCAN in the larger cell has no value for a mode that may mix strongly with others in that method, or that it found unstable."], "structure_in_r²SCAN": {"shape": "One As lies on a 4-fold site of Si, with 4 C at 1.87 to 1.94 Å. One Mg lies on a 4-fold site of Si, with 4 C at 2.07 to 2.12 Å. Those two atoms are 3.14 Å apart.", "point_group": "Cs", "atoms_Å": {"Mg#1": "0.000 0.000 0.000", "C#2": "-0.012 -0.020 2.073", "C#3": "0.019 1.986 -0.652", "C#4": "-1.724 -1.005 -0.658", "C#5": "1.756 -1.001 -0.654", "As#6": "1.538 0.885 2.588", "Si#7": "-3.087 0.011 0.062", "Si#8": "1.559 -2.692 0.071", "Si#9": "1.579 -0.891 -2.494", "Si#10": "-1.528 2.687 0.055", "Si#11": "3.131 0.013 0.036"}, "largest_force_left_eV/Å": 0.003}, "electrons_in_r²SCAN": {"net_spin_μB": 2, "moments_in_the_atoms'_spheres_μB": {"Mg#1": 0.05, "C#3": 0.19, "C#4": 0.26, "C#5": 0.29}, "least_gap_within_one_spin_at_the_k_point_eV": 0.38, "energies_of_other_net_spins_above_it_unrelaxed_eV": {"0 μB, with every electron paired (opposed spins weren't tried, and may lie lower)": 0.32, "4 μB": 2.99}}, "top_of_the_host's_phonon_bands_in_r²SCAN": "956 cm⁻¹, from the force constants of a perfect cell of 160 sites. Those lack the long-range field of the longest longitudinal optical waves, which may lie higher, or in a gap. Without that field a gap among the optical bands can also close, and a mode in it then isn't listed.", "local_modes": [{"r²SCAN_wavenumber_cm⁻¹": 700, "degeneracy": 1, "lies": "in the gap between the host's phonon bands, from 627 to 740 cm⁻¹", "motion": "It's mostly a motion of other atoms, with under a tenth of its kinetic energy on Mg#1.", "shares_of_its_kinetic_energy": {"C#2": 0.66, "Mg#1": 0.07}, "moves_for_a_longest_of_1": {"Mg#1": "0.00 0.00 -0.23", "C#2": "0.10 0.09 0.99", "As#6": "-0.04 -0.03 -0.04"}, "changes_of_bonds_with_those_moves": {"Mg#1–C#2": 1.21}, "isotopes_in_r²SCAN": [{"change": "²⁶Mg in place of ²⁴Mg at Mg#1", "wavenumber_cm⁻¹": 698, "shift_cm⁻¹": -1.7}, {"change": "¹³C in place of ¹²C at C#2", "wavenumber_cm⁻¹": 681, "shift_cm⁻¹": -18.6}], "by_method_cm⁻¹": {"r²SCAN": 700, "HSE06": 702, "PBEsol": 675, "RPBE": 685, "r²SCAN in the larger cell": 694}, "methods'_range_as_%_of_their_mean": 4.0}, {"r²SCAN_wavenumber_cm⁻¹": 679, "degeneracy": 1, "lies": "in the gap between the host's phonon bands, from 627 to 740 cm⁻¹", "motion": "It's mostly a motion of other atoms, with under a tenth of its kinetic energy on Mg#1.", "shares_of_its_kinetic_energy": {"C#3": 0.56, "Si#10": 0.07, "Mg#1": 0.05}, "moves_for_a_longest_of_1": {"Mg#1": "-0.01 -0.19 0.08", "C#3": "-0.03 0.95 -0.31", "C#4": "0.10 0.06 0.02", "C#5": "-0.04 0.04 0.01", "Si#7": "-0.04 0.05 0.01", "Si#9": "-0.02 0.02 -0.05", "Si#10": "0.15 -0.18 -0.05", "Si#11": "0.03 0.04 0.00"}, "changes_of_bonds_with_those_moves": {"Mg#1–C#2": -0.12, "Mg#1–C#3": 1.21, "Mg#1–C#4": -0.19, "Mg#1–C#5": -0.11}, "isotopes_in_r²SCAN": [{"change": "²⁶Mg in place of ²⁴Mg at Mg#1", "wavenumber_cm⁻¹": 678, "shift_cm⁻¹": -1.2}, {"change": "¹³C in place of ¹²C at C#3", "wavenumber_cm⁻¹": 665, "shift_cm⁻¹": -13.8}], "by_method_cm⁻¹": {"r²SCAN": 679, "HSE06": 681, "PBEsol": 662, "RPBE": 668, "r²SCAN in the larger cell": 667}, "methods'_range_as_%_of_their_mean": 2.7}, {"r²SCAN_wavenumber_cm⁻¹": 662, "degeneracy": 1, "lies": "in the gap between the host's phonon bands, from 627 to 740 cm⁻¹", "motion": "It's mostly a motion of other atoms, with under a tenth of its kinetic energy on Mg#1.", "shares_of_its_kinetic_energy": {"C#4": 0.58, "Si#7": 0.07, "Mg#1": 0.04}, "moves_for_a_longest_of_1": {"Mg#1": "0.16 0.06 0.08", "C#3": "0.00 0.11 -0.04", "C#4": "-0.83 -0.48 -0.28", "C#5": "-0.07 0.04 0.02", "Si#7": "0.22 -0.04 -0.06", "Si#8": "-0.01 -0.05 0.01", "Si#9": "-0.04 0.02 -0.06"}, "changes_of_bonds_with_those_moves": {"Mg#1–C#4": 1.19, "Mg#1–C#5": -0.16}, "isotopes_in_r²SCAN": [{"change": "²⁶Mg in place of ²⁴Mg at Mg#1", "wavenumber_cm⁻¹": 661, "shift_cm⁻¹": -1.1}, {"change": "¹³C in place of ¹²C at C#4", "wavenumber_cm⁻¹": 647, "shift_cm⁻¹": -14.8}], "by_method_cm⁻¹": {"r²SCAN": 662, "HSE06": 651, "PBEsol": 650, "RPBE": 657}, "methods'_range_as_%_of_their_mean": 1.8}, {"r²SCAN_wavenumber_cm⁻¹": 650, "degeneracy": 1, "lies": "in the gap between the host's phonon bands, from 627 to 740 cm⁻¹", "motion": "It's mostly a motion of other atoms, with under a tenth of its kinetic energy on Mg#1.", "shares_of_its_kinetic_energy": {"C#5": 0.57, "Si#8": 0.08, "Si#9": 0.07, "Si#11": 0.07, "Mg#1": 0.03}, "moves_for_a_longest_of_1": {"Mg#1": "-0.13 0.07 0.08", "C#3": "0.00 0.07 -0.03", "C#4": "-0.04 -0.03 -0.02", "C#5": "0.80 -0.50 -0.33", "Si#8": "-0.07 0.23 -0.05", "Si#9": "-0.09 0.06 0.21", "Si#11": "-0.21 -0.04 -0.04"}, "changes_of_bonds_with_those_moves": {"Mg#1–C#5": 1.16}, "isotopes_in_r²SCAN": [{"change": "²⁶Mg in place of ²⁴Mg at Mg#1", "wavenumber_cm⁻¹": 650, "shift_cm⁻¹": -0.8}, {"change": "¹³C in place of ¹²C at C#5", "no_value": "It then mixes with other modes, or no longer counts as local."}]}], "light_atoms_in_r²SCAN": [{"atom": "Mg#1", "neighbours_Å": {"C#2": 2.073, "C#3": 2.09, "C#4": 2.101, "C#5": 2.125}, "principal_axes": [{"axis": "0.11 0.04 0.99", "force_constant_eV/Å²": 12.4, "own_wavenumber_cm⁻¹": 375, "quartiles_cm⁻¹": [220, 290, 410]}, {"axis": "0.48 0.87 -0.09", "force_constant_eV/Å²": 10.9, "own_wavenumber_cm⁻¹": 352, "quartiles_cm⁻¹": [260, 300, 370]}, {"axis": "0.87 -0.48 -0.08", "force_constant_eV/Å²": 9.83, "own_wavenumber_cm⁻¹": 334, "quartiles_cm⁻¹": [250, 270, 350]}]}], "bonds_by_method_Å": {"mean from Mg#1 to C#2, C#3, C#4 and C#5": {"r²SCAN": 2.097, "HSE06": 2.104, "PBEsol": 2.096, "RPBE": 2.095, "r²SCAN in the larger cell": 2.101}}, "host_crystal": {"primitive_cell_Å": ["3.0779 0.0000 0.0000", "-1.5390 2.6655 0.0000", "0.0000 0.0000 10.0772"], "supercell_matrices": {"96 sites": [[4, 2, 0], [-2, 2, 0], [1, 2, 1]]}}, "run_times": ["r²SCAN relaxation, force constants and local modes, in VASP, in the small cell (96 atoms): 7,106 s on 16 vCPUs (AMD EPYC).", "HSE06 relaxation and displacements, in VASP, in the small cell (96 atoms): 3,150 s on 32 vCPUs (AMD EPYC).", "PBEsol relaxation and displacements, in VASP, in the small cell (96 atoms): 594 s on 16 vCPUs (AMD EPYC).", "RPBE relaxation and displacements, in VASP, in the small cell (96 atoms): 373 s on 16 vCPUs (AMD EPYC).", "r²SCAN relaxation and displacements, in VASP, in the main cell (160 atoms): 2,486 s on 16 vCPUs (AMD EPYC).", "r²SCAN single point at another spin, in VASP, in the small cell, 2 runs (96 atoms): 150 to 187 s each on 16 vCPUs (AMD EPYC)."]}